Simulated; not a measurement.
{"formula": "SrHf4(AsO4)6", "space_group": "R-3", "property": "infrared spectrum", "method": {"name": "r²SCAN, from the harmonic vibrations at Γ and the Born charges", "program": "dft", "known_error": "In our tests of r²SCAN on 200 measured infrared and Raman lines of 41 crystals, half of the frequencies were within 1.6% and nine in ten within 7%, soft ones worst, but no intensity was compared with a measurement."}, "notes": ["By symmetry, the optical modes are 17Ag + 17Eg, seen in Raman spectra alone; and 17Au + 17Eu, seen in infrared spectra alone.", "Only a few kinds of bond are examined in naming a mode's motion, so it may also stretch others.", "The lines are at their harmonic, transverse frequencies. Stability away from Γ wasn't calculated. Intensities are areas, averaged over directions and for a mole of the formula as it's written. A relative one has the largest as 100, and is null where symmetry forbids the line. Brackets give the direction of the field that is absorbed. Only the main shares of the kinetic energy are given.", "The values leave out spin–orbit coupling.", "The remaining notes are on the crystal's structure and ground state.", "The gap in r²SCAN is typically 20 to 30% too narrow, by our tests."], "structure": {"cell": {"a": 8.931, "c": 23.975}, "sites": [["Sr", "3a", 0, 0, 0], ["Hf", "6c", 0, 0, 0.1466], ["Hf", "6c", 0, 0, 0.3553], ["As", "18f", 0.0058, 0.2863, 0.748], ["O", "18f", 0.0044, 0.8119, 0.1914], ["O", "18f", 0.0148, 0.182, 0.0866], ["O", "18f", 0.0746, 0.2184, 0.4012], ["O", "18f", 0.0819, 0.2162, 0.6963]], "relaxed_in": "r²SCAN", "starting_structure": "a guess, made by putting other elements into another crystal's structure, and relaxing or resizing it with learned potentials"}, "values": {"infrared_active_lines": 34, "strongest_line_cm-1": 805, "its_intensity_km_per_mol": 8159, "total_intensity_km_per_mol": 30715, "highest_polar_longitudinal_frequency_cm-1": 1033, "lines": [{"frequency_cm-1": 45, "symmetry": "Eu (⊥ c)", "relative_intensity": 1, "raman_active": false, "kinetic_energy": "Sr 62%, O 26%"}, {"frequency_cm-1": 60, "symmetry": "Eg", "relative_intensity": null, "raman_active": true, "kinetic_energy": "O 74%, As 22%"}, {"frequency_cm-1": 84, "symmetry": "Ag", "relative_intensity": null, "raman_active": true, "kinetic_energy": "Hf 66%, O 20%"}, {"frequency_cm-1": 84, "symmetry": "Eg", "relative_intensity": null, "raman_active": true, "kinetic_energy": "Hf 71%, As 19%"}, {"frequency_cm-1": 86, "symmetry": "Eu (⊥ c)", "relative_intensity": 0, "raman_active": false, "kinetic_energy": "O 50%, As 24%, Sr 19%"}, {"frequency_cm-1": 99, "symmetry": "Au (∥ c)", "relative_intensity": 0, "raman_active": false, "kinetic_energy": "O 46%, Hf 28%"}, {"frequency_cm-1": 110, "symmetry": "Eg", "relative_intensity": null, "raman_active": true, "kinetic_energy": "O 62%, As 19%, Hf 19%"}, {"frequency_cm-1": 110, "symmetry": "Ag", "relative_intensity": null, "raman_active": true, "kinetic_energy": "Hf 39%, O 35%, As 26%"}, {"frequency_cm-1": 110, "symmetry": "Eu (⊥ c)", "relative_intensity": 1, "raman_active": false, "kinetic_energy": "Hf 58%, As 18%, O 16%"}, {"frequency_cm-1": 121, "symmetry": "Au (∥ c)", "relative_intensity": 0, "raman_active": false, "kinetic_energy": "As 47%, O 46%", "motion": "shifts AsO₄ groups"}, {"frequency_cm-1": 124, "symmetry": "Ag", "relative_intensity": null, "raman_active": true, "kinetic_energy": "O 52%, As 33%, Hf 16%"}, {"frequency_cm-1": 130, "symmetry": "Eg", "relative_intensity": null, "raman_active": true, "kinetic_energy": "Hf 43%, O 35%, As 21%"}, {"frequency_cm-1": 156, "symmetry": "Au (∥ c)", "relative_intensity": 1, "raman_active": false, "kinetic_energy": "Sr 47%, O 41%"}, {"frequency_cm-1": 165, "symmetry": "Ag", "relative_intensity": null, "raman_active": true, "kinetic_energy": "O 79%, Hf 16%", "motion": "turns AsO₄ groups"}, {"frequency_cm-1": 175, "symmetry": "Eu (⊥ c)", "relative_intensity": 9, "raman_active": false, "kinetic_energy": "O 62%, Hf 25%"}, {"frequency_cm-1": 176, "symmetry": "Eg", "relative_intensity": null, "raman_active": true, "kinetic_energy": "O 61%, As 34%", "motion": "shifts AsO₄ groups"}, {"frequency_cm-1": 179, "symmetry": "Au (∥ c)", "relative_intensity": 0, "raman_active": false, "kinetic_energy": "O 69%, Hf 19%", "motion": "turns AsO₄ groups"}, {"frequency_cm-1": 180, "symmetry": "Ag", "relative_intensity": null, "raman_active": true, "kinetic_energy": "O 57%, As 35%", "motion": "shifts AsO₄ groups"}, {"frequency_cm-1": 196, "symmetry": "Eu (⊥ c)", "relative_intensity": 6, "raman_active": false, "kinetic_energy": "O 55%, As 27%, Hf 17%", "motion": "shifts AsO₄ groups"}, {"frequency_cm-1": 198, "symmetry": "Au (∥ c)", "relative_intensity": 7, "raman_active": false, "kinetic_energy": "O 48%, Hf 34%"}, {"frequency_cm-1": 200, "symmetry": "Ag", "relative_intensity": null, "raman_active": true, "kinetic_energy": "O 65%, Hf 18%, As 17%"}, {"frequency_cm-1": 216, "symmetry": "Au (∥ c)", "relative_intensity": 2, "raman_active": false, "kinetic_energy": "O 56%, Hf 23%"}, {"frequency_cm-1": 224, "symmetry": "Eu (⊥ c)", "relative_intensity": 10, "raman_active": false, "kinetic_energy": "O 84%", "motion": "turns AsO₄ groups"}, {"frequency_cm-1": 233, "symmetry": "Eg", "relative_intensity": null, "raman_active": true, "kinetic_energy": "O 60%, Hf 21%, As 19%"}, {"frequency_cm-1": 238, "symmetry": "Au (∥ c)", "relative_intensity": 0, "raman_active": false, "kinetic_energy": "O 61%, As 29%"}, {"frequency_cm-1": 240, "symmetry": "Ag", "relative_intensity": null, "raman_active": true, "kinetic_energy": "O 69%, Hf 21%"}, {"frequency_cm-1": 251, "symmetry": "Eu (⊥ c)", "relative_intensity": 13, "raman_active": false, "kinetic_energy": "O 70%, As 22%"}, {"frequency_cm-1": 253, "symmetry": "Eg", "relative_intensity": null, "raman_active": true, "kinetic_energy": "O 84%"}, {"frequency_cm-1": 269, "symmetry": "Eu (⊥ c)", "relative_intensity": 8, "raman_active": false, "kinetic_energy": "O 82%"}, {"frequency_cm-1": 286, "symmetry": "Eg", "relative_intensity": null, "raman_active": true, "kinetic_energy": "O 63%, As 25%"}, {"frequency_cm-1": 290, "symmetry": "Au (∥ c)", "relative_intensity": 20, "raman_active": false, "kinetic_energy": "O 90%", "motion": "turns AsO₄ groups"}, {"frequency_cm-1": 291, "symmetry": "Eu (⊥ c)", "relative_intensity": 0, "raman_active": false, "kinetic_energy": "O 81%", "motion": "bends AsO₄ groups"}, {"frequency_cm-1": 319, "symmetry": "Eg", "relative_intensity": null, "raman_active": true, "kinetic_energy": "O 93%", "motion": "bends AsO₄ groups"}, {"frequency_cm-1": 325, "symmetry": "Ag", "relative_intensity": null, "raman_active": true, "kinetic_energy": "O 66%, As 32%"}, {"frequency_cm-1": 328, "symmetry": "Au (∥ c)", "relative_intensity": 0, "raman_active": false, "kinetic_energy": "O 63%, As 21%", "motion": "bends AsO₄ groups"}, {"frequency_cm-1": 333, "symmetry": "Ag", "relative_intensity": null, "raman_active": true, "kinetic_energy": "O 92%", "motion": "bends AsO₄ groups"}, {"frequency_cm-1": 352, "symmetry": "Eu (⊥ c)", "relative_intensity": 5, "raman_active": false, "kinetic_energy": "O 89%", "motion": "bends AsO₄ groups"}, {"frequency_cm-1": 365, "symmetry": "Eg", "relative_intensity": null, "raman_active": true, "kinetic_energy": "O 87%", "motion": "bends AsO₄ groups"}, {"frequency_cm-1": 374, "symmetry": "Eu (⊥ c)", "relative_intensity": 19, "raman_active": false, "kinetic_energy": "O 71%, As 26%", "motion": "bends AsO₄ groups"}, {"frequency_cm-1": 376, "symmetry": "Au (∥ c)", "relative_intensity": 1, "raman_active": false, "kinetic_energy": "O 92%", "motion": "bends AsO₄ groups"}, {"frequency_cm-1": 378, "symmetry": "Eg", "relative_intensity": null, "raman_active": true, "kinetic_energy": "O 80%, As 19%", "motion": "bends AsO₄ groups"}, {"frequency_cm-1": 379, "symmetry": "Ag", "relative_intensity": null, "raman_active": true, "kinetic_energy": "O 88%", "motion": "bends AsO₄ groups"}, {"frequency_cm-1": 398, "symmetry": "Au (∥ c)", "relative_intensity": 3, "raman_active": false, "kinetic_energy": "O 66%, As 34%", "motion": "bends AsO₄ groups"}, {"frequency_cm-1": 404, "symmetry": "Eu (⊥ c)", "relative_intensity": 3, "raman_active": false, "kinetic_energy": "O 66%, As 31%", "motion": "bends AsO₄ groups"}, {"frequency_cm-1": 408, "symmetry": "Ag", "relative_intensity": null, "raman_active": true, "kinetic_energy": "O 80%, As 19%", "motion": "bends AsO₄ groups"}, {"frequency_cm-1": 416, "symmetry": "Au (∥ c)", "relative_intensity": 2, "raman_active": false, "kinetic_energy": "O 75%, As 21%", "motion": "bends AsO₄ groups"}, {"frequency_cm-1": 417, "symmetry": "Ag", "relative_intensity": null, "raman_active": true, "kinetic_energy": "O 67%, As 26%", "motion": "bends AsO₄ groups"}, {"frequency_cm-1": 437, "symmetry": "Eg", "relative_intensity": null, "raman_active": true, "kinetic_energy": "O 69%, As 25%", "motion": "bends AsO₄ groups"}, {"frequency_cm-1": 461, "symmetry": "Au (∥ c)", "relative_intensity": 11, "raman_active": false, "kinetic_energy": "O 66%, As 34%", "motion": "bends AsO₄ groups"}, {"frequency_cm-1": 468, "symmetry": "Eg", "relative_intensity": null, "raman_active": true, "kinetic_energy": "O 69%, As 29%", "motion": "bends AsO₄ groups"}, {"frequency_cm-1": 486, "symmetry": "Eu (⊥ c)", "relative_intensity": 3, "raman_active": false, "kinetic_energy": "O 71%, As 25%", "motion": "bends AsO₄ groups"}, {"frequency_cm-1": 510, "symmetry": "Ag", "relative_intensity": null, "raman_active": true, "kinetic_energy": "O 76%, As 19%", "motion": "bends AsO₄ groups"}, {"frequency_cm-1": 805, "symmetry": "Eu (⊥ c)", "relative_intensity": 100, "raman_active": false, "kinetic_energy": "O 84%, As 16%", "motion": "stretches As–O antisymmetrically"}, {"frequency_cm-1": 813, "symmetry": "Eg", "relative_intensity": null, "raman_active": true, "kinetic_energy": "O 84%, As 16%", "motion": "stretches As–O antisymmetrically"}, {"frequency_cm-1": 831, "symmetry": "Au (∥ c)", "relative_intensity": 63, "raman_active": false, "kinetic_energy": "O 84%, As 16%", "motion": "stretches As–O antisymmetrically"}, {"frequency_cm-1": 838, "symmetry": "Ag", "relative_intensity": null, "raman_active": true, "kinetic_energy": "O 84%, As 16%", "motion": "stretches As–O antisymmetrically"}, {"frequency_cm-1": 849, "symmetry": "Eu (⊥ c)", "relative_intensity": 12, "raman_active": false, "kinetic_energy": "O 85%, As 15%", "motion": "stretches As–O antisymmetrically"}, {"frequency_cm-1": 852, "symmetry": "Ag", "relative_intensity": null, "raman_active": true, "kinetic_energy": "O 84%, As 16%", "motion": "stretches As–O antisymmetrically"}, {"frequency_cm-1": 855, "symmetry": "Eg", "relative_intensity": null, "raman_active": true, "kinetic_energy": "O 86%", "motion": "stretches As–O antisymmetrically"}, {"frequency_cm-1": 864, "symmetry": "Eg", "relative_intensity": null, "raman_active": true, "kinetic_energy": "O 86%", "motion": "stretches As–O antisymmetrically"}, {"frequency_cm-1": 864, "symmetry": "Eu (⊥ c)", "relative_intensity": 57, "raman_active": false, "kinetic_energy": "O 86%", "motion": "stretches As–O antisymmetrically"}, {"frequency_cm-1": 922, "symmetry": "Au (∥ c)", "relative_intensity": 1, "raman_active": false, "kinetic_energy": "O 97%", "motion": "stretches As–O"}, {"frequency_cm-1": 938, "symmetry": "Eg", "relative_intensity": null, "raman_active": true, "kinetic_energy": "O 98%", "motion": "stretches As–O symmetrically"}, {"frequency_cm-1": 942, "symmetry": "Eu (⊥ c)", "relative_intensity": 4, "raman_active": false, "kinetic_energy": "O 99%", "motion": "stretches As–O symmetrically"}, {"frequency_cm-1": 970, "symmetry": "Ag", "relative_intensity": null, "raman_active": true, "kinetic_energy": "O 100%", "motion": "stretches As–O symmetrically"}, {"frequency_cm-1": 1002, "symmetry": "Au (∥ c)", "relative_intensity": 9, "raman_active": false, "kinetic_energy": "O 88%", "motion": "stretches As–O antisymmetrically"}, {"frequency_cm-1": 1004, "symmetry": "Ag", "relative_intensity": null, "raman_active": true, "kinetic_energy": "O 86%", "motion": "stretches As–O antisymmetrically"}, {"frequency_cm-1": 1008, "symmetry": "Au (∥ c)", "relative_intensity": 2, "raman_active": false, "kinetic_energy": "O 88%", "motion": "stretches As–O antisymmetrically"}]}, "ground_state": {"method": "r²SCAN", "program": "dft", "energy_above_hull_meV_per_atom": 0, "magnetic_order": "none"}, "notes_on_the_results": {"notes": ["The Born charges, as means over directions and each element's atoms, are 2.61 for Sr, 5.55 for Hf, 3.98 for As and −2.03 for O. A line's dipole needn't follow from the mean Born charges, since their principal values run from −4.07 to −0.99 for O."]}, "run_times": {"this_property": ["r²SCAN DFPT Γ-point phonons, permittivity and Born charges with their ground state (35 atoms, 16 k-points, further k-points of its own for the field's response): 2.9 min on 16 vCPUs (Intel Xeon)."]}}